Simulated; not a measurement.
{"series": "Adsorption of Hf(NMe2)4 on GaN(10-10)", "what_changes": "how the surface is ended", "about": "These values are gathered from the members' own records, and the series may have further members that aren't given here. A pair of members is compared in the methods that have both. The methods disagree on it if two put it in opposite orders, each by more than any stated margin, and it's otherwise too close to tell if one is within that margin. Signs are counted likewise. A percentage is null where the mean size is within the margin. Agreement between methods doesn't show that they're right.", "quantities": [{"quantity": "adsorption energy, in eV", "methods_and_checks": ["Plane-wave PAW DFT, with one adsorbate in a periodic slab's cell. A learned potential proposed the poses, r²SCAN+rVV10 relaxed the best, and the other functionals took its lowest structure, which they relaxed again on metals and left as it was elsewhere, so another form may be lower in them. Each value is for the lowest structure found in which the adsorbate stays whole, counted from the clean slab and the free adsorbate, and is negative for binding. A member that reacted in every start, or in effect in its lowest structure, is missing. Reactions weren't searched for and no barrier was calculated, so a member with no remark on a lower product may be only metastable too. Members can also differ in their cell, as each one's coverage shows, and unlike surfaces in their slab's thickness and in how fully they're ended."], "members": [{"member": "bare GaN(10-10)", "note": "0.6 per nm²; Hf bonded to the surface's N at 2.15 Å; its class is unchecked against measurements", "r²SCAN+rVV10": -4.76, "rev-vdW-DF2": -4.11, "RPBE-D3": -4.16, "HSE06-D3": -4.99, "ωB97M-V": -5.06}, {"member": "GaN(10-10), with one F on each top Ga and one H on each top N", "note": "1.0 per nm²; Hf bonded to the surface's F at 2.19 Å, hydrogen-bonded; the search also met a lower product of a reaction, at -2.41 eV in r²SCAN+rVV10; its class is unchecked against measurements", "r²SCAN+rVV10": -1.74, "rev-vdW-DF2": -1.25, "RPBE-D3": -1.17, "HSE06-D3": -1.63, "ωB97M-V": -1.89}, {"member": "GaN(10-10), with one NH₂ on each top Ga and one H on each top N", "note": "1.0 per nm²; Hf bonded to the surface's N at 2.54 Å, hydrogen-bonded; its class is unchecked against measurements", "r²SCAN+rVV10": -1.21, "rev-vdW-DF2": -0.92, "RPBE-D3": -1.1, "HSE06-D3": -1.25, "ωB97M-V": -1.26}, {"member": "GaN(10-10), with one OH on each top Ga and one H on each top N", "note": "1.0 per nm²; Hf bonded to the surface's O at 2.32 Å, hydrogen-bonded; the search also met a lower product of a reaction, at -2.37 eV in r²SCAN+rVV10; its class is unchecked against measurements", "r²SCAN+rVV10": -1.51, "rev-vdW-DF2": -1.18, "RPBE-D3": -1.23, "HSE06-D3": -1.48, "ωB97M-V": -1.52}], "agreement": {"margin": 0.05, "all methods": {"on_each_member's_sign": {"agree": 4, "disagree": 0}, "on_each_pair's_order": {"agree": 5, "disagree": 1}}, "rev-vdW-DF2 against r²SCAN+rVV10": {"on_each_member's_sign": {"agree": 4, "disagree": 0}, "on_each_pair's_order": {"agree": 6, "disagree": 0}, "mean_difference": 0.44, "mean_absolute_difference_as_percent_of_the_mean_size": 19.1, "mean_absolute_difference_in_changes_between_members_as_percent_of_their_mean_size": 11.4}, "RPBE-D3 against r²SCAN+rVV10": {"on_each_member's_sign": {"agree": 4, "disagree": 0}, "on_each_pair's_order": {"agree": 5, "disagree": 1}, "mean_difference": 0.39, "mean_absolute_difference_as_percent_of_the_mean_size": 16.9, "mean_absolute_difference_in_changes_between_members_as_percent_of_their_mean_size": 16.2}, "HSE06-D3 against r²SCAN+rVV10": {"on_each_member's_sign": {"agree": 4, "disagree": 0}, "on_each_pair's_order": {"agree": 6, "disagree": 0}, "mean_difference": -0.0325, "mean_absolute_difference_as_percent_of_the_mean_size": 4.4, "mean_absolute_difference_in_changes_between_members_as_percent_of_their_mean_size": 10.0}, "ωB97M-V against r²SCAN+rVV10": {"on_each_member's_sign": {"agree": 4, "disagree": 0}, "on_each_pair's_order": {"agree": 6, "disagree": 0}, "mean_difference": -0.127, "mean_absolute_difference_as_percent_of_the_mean_size": 5.5, "mean_absolute_difference_in_changes_between_members_as_percent_of_their_mean_size": 8.9}}}]}